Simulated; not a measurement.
{"film": "amorphous In₂O₃ (in cells of 150 atoms)", "defect": "one H in an oxygen vacancy", "series": "Single H atoms in oxygen vacancies in amorphous In₂O₃ (in cells of 150 atoms), from site to site", "method": "Plane-wave PAW DFT in our DFT code, at the one k-point (¼, ¼, ¼) and at the film's own fixed lattice. r²SCAN found the structures, with the middle of a smooth cutoff at 330 eV in the searches and then at 540 eV. HSE06, DD-PBE0 and HISS are single points at those structures, at 510 eV. DD-PBE0 has 1/ε∞ = 0.238 of exact exchange, by the film's calculated ε∞, and HISS is a double range-separated hybrid. An even number of electrons was relaxed without spin, and then tested for a lower magnetic state in r²SCAN, but in the hybrids only at saddles with a narrow gap. \"HSE06, relaxed\" is no single point, but has each structure converged again in HSE06. At each charge DFT relaxed starting structures about the site, and for a full shell that stayed there a learned potential proposed more. The lowest form at the site was taken, which needn't be the lowest in the cell. Where hops were searched, it then settled, step by step, into any lower minimum that it reaches with its electrons kept, either over less than 0.2 eV or, if that minimum is no hop away, by a way no higher than its lowest hop. Values are for the settled form unless they say otherwise. Only forms with the H on metal were searched, and a hydroxyl beside trapped electrons may lie lower, as one did by 1.1 eV in r²SCAN in a cell of amorphous SnO₂. Further electrons count as the defect's if a metal within 4.2 Å of the H has a good share of them, so their trap may be a new bond beside it. Some starts at −1 moved metals, an O or the H by 1 to 3 Å to make room for one, and how fast such a form arises is unknown. The learned potential followed up only the first round of those starts, and only where that gave a new or lower form. A hop moves an O or H by over 1.5 Å to another site, or changes what an H is bonded to. It keeps any trapped electrons at every minimum and saddle on its way, and in r²SCAN has a barrier back of at least 0.15 eV. Its barrier is r²SCAN's highest saddle over the start, with no zero-point energy or correction for images. Where it has several, those within 0.1 eV of that one were tested too, and some lower ones, as where its prefactor is large. Its rate adds the waiting time over any of them that lengthens the wait by a quarter or more in some method. An untested one may still be the slowest. A rate is along that one way, and counts no time in any minimum but the start. A hop's end may fall further. A single hop may be undone, so these aren't the activation energies of diffusion. Climbing-image nudged elastic bands (NEBs) ran towards the likeliest neighbouring minima. A saddle was sought at each hump, and any that converged was relaxed down both sides, until saddles, or NEBs with no hump, joined the two ends, or a few rounds had run. The lowest hops found are given, with each sort of end in turn. Rates are from harmonic transition-state theory with quantum modes and no thermal expansion, times Skodje and Truhlar's tunnelling factor for a parabolic barrier. A prefactor is one saddle's rate divided by exp(−barrier/kT), so it includes the zero-point energy, which the barrier leaves out. Every method's rate has r²SCAN's prefactor, in which any other mode within 15 cm⁻¹ of zero counts as 15. The modes are the whole cell's, at the lower cutoff. Structures and charges are r²SCAN's. A metal counts as bonded to O and to H within 2.65 and 2.45 Å for In. A bond to O is broken or made if it passes that by 0.15 Å on both sides. Coordinates are in Å from the O, the vacant site, the H or the middle of two H.", "film's_making": "The film is modelled by 6 cubic and periodic cells of 150 atoms, with no surface and no hydrogen of their own. They're fully oxidised (In at +3), so no cation dopes them, and they have no carriers. A learned potential cooled each from a melt, at 30 K/ps from 1,900 to 700 K, at no pressure. 6 more of this film's cells were dropped for beginning to crystallise. r²SCAN relaxed the cells to zero pressure, though a cube keeps a shear stress, mostly of 1 to 2 GPa, and aged them: it put a vacancy (neutral, and +2) or a proton at each O, or a hydride beside each metal atom, relaxed, undid that and relaxed again, and kept forms that were over 0.04 eV lower with no O–O or metal–metal bond. A wider search can still find lower ones. A sputtered or ALD film isn't made so, and its structure may differ.", "known_errors": "A random sample of defects was repeated, across some tens of amorphous oxides of In or Sn with various other cations. At the same structures, 55 r²SCAN barriers differed in VASP by 0.04 eV (root mean square; 5% of their mean). Against the RPA at the same structures, 227 barriers differed by 14% of their mean in r²SCAN, 8% in HSE06, 7% in DD-PBE0 and 18% in HISS (root mean squares). On average r²SCAN's were 7% lower, and HISS's 7% higher. The following tests are of the same methods in amorphous In–Ga–Zn oxides, and not in this film. At 34 sites r²SCAN's search was repeated with twice the effort and another seed. Of their 50 lowest barriers, 37 stayed within 0.05 eV. The rest moved by a median of 24%, and three several-fold, mostly as the defect began in another form. At the full cutoff and with opposite finite differences, 12 hops' r²SCAN prefactors moved by 0.08 of a decade (root mean square; 20%), but the harmonic approximation itself wasn't tested. Converged again in cells eight times as large, in r²SCAN at the lower cutoff, 61 barriers moved by 0.10 eV (root mean square; 12% of their mean), and most where the defect rearranges the film widely. Nine more had saddles whose filled level lay over r²SCAN's conduction edge or within 0.3 eV of it, and at least four of those ionised. Even with their electrons kept at the defect, the nine fell by 25% on average (17% in HSE06 at those structures), and two by over 75%.", "lab_check": "Nothing that this method gives for defects in this film has been checked against measurements. Against six measured amorphous oxides with Sn or Mg, HSE06's gaps were on average 31% too narrow, and HISS's and DD-PBE0's 12 and 15% off (root mean squares). What follows is of the same method in oxides of In, Ga and Zn alone. We found no measured barrier or rate that is known to be this defect's, so these values are unchecked. Models of films' anneals and transistors' drift that were built on like calculations have missed their tests against measurements.", "cell": {"atoms": "In60 O90", "side_Å": 12.49, "film's_density_g/cm³": 7.01}, "site": "cell 5, site 92 (In4), an O that was chosen at random, apart from its cell's others", "charges": [{"charge": "+1", "start": {"vacant_O_site_in_the_perfect_film": {"its_metals_(and_how_many_O_each_has)": "In at 2.03 Å (5 O), In at 2.18 Å (6 O), In at 2.24 Å (6 O), In at 2.26 Å (7 O)", "Bader_charge_e": -1.28, "electron's_potential_energy_over_the_mean_at_O_eV": 0.18}, "hydrogen_is": "H on metal", "hydrogen": [{"nearest_O_Å": 2.516, "its_metals": "In at 1.76 Å (4 O), In at 2.39 Å (5 O)", "Bader_charge_e": -0.41}]}, "search": "36 relaxations at neighbouring places, 6 NEBs and 10 saddles", "ionising": "It can give electrons to the conduction band, as it becomes a hydroxyl. In r²SCAN the lowest such way found has its top 0.73 eV over the start. That is only an upper bound, and has no rate, since the band lies well over its true edge at this k-point. That way is lower than any hop that was found at this charge, so in r²SCAN it would probably ionise first.", "hops": [{"hop": "H moves among the metals", "saddles_on_the_way": 1, "H_moves_Å": [2.31], "film's_change": {"furthest_move": "O by 1.77 Å", "move_over_0.5_Å": "2 O", "bonds_broken": "3 In–O", "bonds_made": "2 In–O"}, "saddle": {"its_unstable_mode_moves_most": "H", "hydrogen": [{"nearest_O_Å": 2.339, "its_metals": "In at 2.02 Å (4 O), In at 2.25 Å (5 O)", "Bader_charge_e": -0.46}], "atoms_within_3.5_Å_of_the_moving_H_xyz": "H 0.00 0.00 0.00; In 1.09 1.69 -0.17; In 1.21 -1.42 1.27; O 2.26 0.04 -0.60; O -2.02 1.47 0.04; In -2.28 -0.28 -1.10; O -0.60 -1.07 2.24; In -1.51 0.82 1.99; O -0.30 -2.03 -1.76; O 0.43 1.97 1.83; In 1.81 -1.60 -1.91; O -1.45 0.90 -2.67; O 2.47 -0.09 2.29; O 0.26 2.97 -1.64; O -2.62 -2.18 -0.32; O 2.31 -2.62 -0.05", "imaginary_wavenumber_cm⁻¹": 160}, "end": {"hydrogen_is": "H on metal", "hydrogen": [{"nearest_O_Å": 2.427, "its_metals": "In at 1.86 Å (4 O), In at 2.12 Å (4 O)", "Bader_charge_e": -0.42}]}, "end_over_the_start_eV": {"r²SCAN": 0.87, "HSE06": 0.8, "DD-PBE0": 0.81, "HISS": 0.77, "HSE06, relaxed": 0.8}, "barrier_eV": {"r²SCAN": 1.09, "HSE06": 1.0, "DD-PBE0": 1.01, "HISS": 0.99, "HSE06, relaxed": 1.0}, "barrier's_range_across_methods": {"eV": 0.1, "percent_of_their_mean": 10}, "zero-point_change_eV": 0.0, "rates": {"100 °C": {"prefactor_THz": 3.5, "log10_of_the_rate_per_second": {"r²SCAN": -2.2, "HSE06": -1.0, "DD-PBE0": -1.1, "HISS": -0.8, "HSE06, relaxed": -0.9}, "range_in_decades": 1.4, "H's_rate_over_D's": 1.4}, "250 °C": {"prefactor_THz": 3.2, "log10_of_the_rate_per_second": {"r²SCAN": 2.0, "HSE06": 2.9, "DD-PBE0": 2.8, "HISS": 3.0, "HSE06, relaxed": 2.9}, "range_in_decades": 1.0, "H's_rate_over_D's": 1.2}, "400 °C": {"prefactor_THz": 3.1, "log10_of_the_rate_per_second": {"r²SCAN": 4.3, "HSE06": 5.0, "DD-PBE0": 4.9, "HISS": 5.1, "HSE06, relaxed": 5.0}, "range_in_decades": 0.8, "H's_rate_over_D's": 1.2}}}, {"hop": "H moves among the metals", "saddles_on_the_way": 1, "H_moves_Å": [3.46], "film's_change": {"furthest_move": "O by 2.15 Å", "move_over_0.5_Å": "2 O and 1 In", "bonds_broken": "3 In–O", "bonds_made": "2 In–O"}, "saddle": {"its_unstable_mode_moves_most": "H", "hydrogen": [{"nearest_O_Å": 2.248, "its_metals": "In at 1.73 Å (5 O), In at 1.97 Å (6 O)", "Bader_charge_e": -0.39}], "atoms_within_3.5_Å_of_the_moving_H_xyz": "H 0.00 0.00 0.00; In -0.90 -0.76 -1.27; In -0.02 0.50 1.91; O 0.35 2.21 0.24; O 0.92 -1.41 1.88; O 0.05 0.61 -2.68; O -1.74 -0.97 1.94; In 2.41 1.67 -0.16; O -1.28 -2.64 -0.37; In -0.31 2.58 -1.65; O 1.11 -2.34 -1.76; O 2.01 1.51 2.00; O 3.29 -0.22 -0.50; O -3.05 -0.49 -1.29; In -0.61 -2.94 1.62", "imaginary_wavenumber_cm⁻¹": 81}, "end": {"hydrogen_is": "H on metal", "hydrogen": [{"nearest_O_Å": 2.364, "its_metals": "In at 1.79 Å (5 O), In at 2.09 Å (5 O)", "Bader_charge_e": -0.41}]}, "end_over_the_start_eV": {"r²SCAN": 0.92, "HSE06": 0.86, "DD-PBE0": 0.87, "HISS": 0.82, "HSE06, relaxed": 0.85}, "barrier_eV": {"r²SCAN": 1.44, "HSE06": 1.36, "DD-PBE0": 1.38, "HISS": 1.35, "HSE06, relaxed": 1.36}, "barrier's_range_across_methods": {"eV": 0.09, "percent_of_their_mean": 7}, "zero-point_change_eV": 0.04, "rates": {"100 °C": {"prefactor_THz": 0.64, "log10_of_the_rate_per_second": {"r²SCAN": -7.7, "HSE06": -6.6, "DD-PBE0": -6.8, "HISS": -6.4, "HSE06, relaxed": -6.5}, "range_in_decades": 1.3, "H's_rate_over_D's": 1.0}, "250 °C": {"prefactor_THz": 0.84, "log10_of_the_rate_per_second": {"r²SCAN": -2.0, "HSE06": -1.2, "DD-PBE0": -1.3, "HISS": -1.1, "HSE06, relaxed": -1.1}, "range_in_decades": 0.9, "H's_rate_over_D's": 1.0}, "400 °C": {"prefactor_THz": 0.96, "log10_of_the_rate_per_second": {"r²SCAN": 1.2, "HSE06": 1.8, "DD-PBE0": 1.7, "HISS": 1.9, "HSE06, relaxed": 1.8}, "range_in_decades": 0.7, "H's_rate_over_D's": 1.0}}}]}], "note_on_the_runs": "A run of rough relaxations has up to four, with the time of all and the steps of the longest.", "run_times": ["rough r²SCAN relaxations of a search, in our DFT code, 9 runs (150 atoms): 403 to 1,923 s each on 4 vCPUs (AMD EPYC, Intel Xeon).", "rough r²SCAN bands, with their saddles and descents, in our DFT code, 6 runs (150 atoms): 955 to 8,310 s each on 4 vCPUs (AMD EPYC, Intel Xeon).", "r²SCAN saddle search and single point, in our DFT code, 3 runs (150 atoms): 545 to 735 s each on 8 vCPUs (Intel Xeon).", "single points in HSE06, DD-PBE0, HISS, with the search for lower states, in our DFT code, 4 runs (150 atoms): 541 to 1,137 s each on 16 vCPUs (AMD EPYC).", "HSE06 saddle search and single point, in our DFT code, 2 runs (150 atoms): 1,087 to 1,175 s each on 16 vCPUs (AMD EPYC, Intel Xeon).", "r²SCAN relaxation and single point, in our DFT code, 2 runs (150 atoms): 461 to 517 s each on 8 vCPUs (Intel Xeon).", "HSE06 relaxation and single point, in our DFT code, 2 runs (150 atoms): 480 to 714 s each on 16 vCPUs (AMD EPYC, Intel Xeon).", "the whole cell's rough r²SCAN force constants, by finite differences, in our DFT code, 3 runs (150 atoms): 131 to 143 s each on one H100."]}